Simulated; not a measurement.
{"series": "Thermal ALD from Cu(P(CH3)3)Cp and AlCl3 and then H2", "what_changes": "the film or its face", "about": "These values are gathered from the members' own records, and the series may have further members that aren't given here. A pair of members is compared in the methods that have both. The methods disagree on it if two put it in opposite orders, each by more than any stated margin, and it's otherwise too close to tell if one is within that margin. Signs are counted likewise. A percentage is null where the mean size is within the margin. Agreement between methods doesn't show that they're right.", "quantities": [{"quantity": "the lowest temperature at which one dose of the precursor by itself leaves a C atom a nm² in broken ligands, in K", "methods_and_checks": ["Our own mean-field simulations of thermal ALD on one face of the film, every 25 °C from 50 to 650 °C, with rate constants from plane-wave DFT: rev-vdW-DF2's structures and vibrations, and each functional's single points. Doses are 10 Pa of the precursor for 2 s and 100 Pa of each co-reactant for 10 s. optB88-vdW is close kin to rev-vdW-DF2, and RPBE has no dispersion, which can give a molecule a false barrier to landing. The model has only the film's own surface and buries free carbon only where a quantity says so, so it can miss the decomposition that ends a real window. It assumes that by-products never return, so that an uphill cycle can run, that a dose of Si or B limits itself, and that just one layer of a compound film can react in a cycle, and mixes freely. It also assumes that H and a co-reactant's own species don't crowd the precursor's, though in DFT's layers they do. Many windows rest on that, so a note gives rev-vdW-DF2's value with shared crowding where it differs. Each cycle has its own list of steps, whose choice can change a carbon-bearing precursor's growth hundreds of times, and decide whether there is any. A full layer can jam, since a step's products need their whole size in it, which can give a false lack of growth. Growth can be very sensitive to those sizes: making one residue 7% smaller cut one cycle's a hundredfold, and giving fragments that differ only in H their own sizes, in place of one, moved some onsets by over 200 K, in several functionals alike. Growth counts as the film's where it's near its composition, the precursor doesn't go on depositing with its residues, and no one foreign solid stays favoured, with over one atom a nm² of its foreign elements on the face, through all the doses (in unlimited growth, the precursor's) of the last cycle, or of most of the last ones where they swing. One usually is after some dose, so a real film may be impure. Growth doesn't count as self-limited where a longer dose of the precursor, or of a co-reactant with Al or Zn, was found to raise the deposit steeply, to several layers. All four functionals put every checked deposition from a halide, a carbonyl or RuO4 too far uphill, by about half of its enthalpy's mean size, so a lack of growth, or etching, may be false even where they agree. This model missed our pass mark against published processes (70% of each outcome right, and temperatures within 50 K, better than guessing their median and 75% in order). So did an earlier version, whose cases guided its changes. It ran at its own doses, on flat faces, and is fitted to no case, but wasn't built blind to any. Growth counted, self-limited or not, at any temperature that the paper tried, unless one foreign solid stayed favoured. The figures are rev-vdW-DF2's. Its new cases are too few for a pass. Of 6 processes that grew the metal, it grew it in 3, but all of those are just old cases with one more dose. In 6 that grew an oxide or a nitride, it grew no metal, but nothing else either. For 7 precursors, its temperatures of decomposition were a mean 219 K from the published ones (42% of the absolute temperature; +162 K with its sign), or 120 K (23%; +40 K) if their carbon can become graphite, against 85 K for guessing their median. Many of the published ones are only upper bounds, and one is disputed. On the old cases, which are no test of the changes, it grew the metal in 19 of the 24 that did (RPBE in 4, and rev-vdW-DF2 in 2 if every adsorbate crowds every other), and wrongly in 3 of the 11 that didn't. It was off by 78 K (16%; +58 K) in 18 lowest reported temperatures of growth, against 47 K for guessing, and by 267 K (50%; +255 K) in 8 of decomposition, or 126 K (24%; +37 K) with graphite, against 86 K. Temperatures outside 50 to 650 °C count as those ends, and without graphite 9 of the 15 precursors didn't decompose below 650 °C. Most of the processes that grew the metal burn the ligands of Ru, Rh or Ir, and none confirms the model's growth from a chloride, or of a silicide or an aluminide. The model also missed our pass mark on published processes for Co, Cu, Ni, Pt, W and four nitrides, with no silicide or aluminide among them. They were listed beforehand, but the model was then changed after runs on closely related cycles, and a few weren't calculated. In rev-vdW-DF2 it grew the metal in 13 of 15 that did (7 if every adsorbate crowds every other, and 4 in RPBE), though two of those were only a Cu precursor's own decomposition. The count stayed at 13 until more of nitrogen's steps were added, which made it 14, but that came after these results had been seen, so the gain is no test. It grew the metal in just 2 of 12 more that had been set aside as poorer tests. It grew a conducting nitride in 2 of 10 that did, and only from 450 °C. Of 28 that gave an oxide, another nitride or nothing, it wrongly grew the conductor in 11 (4 with that crowding), and nothing in 14. With O₂ or O₃ as the only co-reactant, all 12 processes of Co, Cu, Ni and W really gave oxides, but it gave the metal in 7. It was off by a mean 122 K (23% of the absolute temperature; +89 K with its sign) in 11 lowest reported temperatures of growth, most of all on the nitrides, against 79 K for guessing their median. In 11 temperatures of decomposition, many only bounds and none on Cu or Ni, it was off by 264 K (51%; +264 K), or 135 K (26%; +84 K) with graphite, against 66 K. Those figures count as 650 °C the 2 that didn't grow below that, and the 7 that didn't decompose (1 with graphite)."], "members": [{"member": "η₂-CuAl(001)", "note": "With shared crowding, 498 K. As the precursor lands, a ligand already lets go of much of its hold on the metal, so its binding includes that, and its first barriers aren't those of the whole molecule. Whether a search finds such a form is partly chance, and can make similar precursors' binding differ by over 2 eV. The precursor's carbon has no sink in the model's main runs, so any that stays shuts the face, and limits the growth by assumption. A lack of deposition by the precursor alone, or a window's upper end, is therefore no sign that it's stable. In the other limit, if its carbon can also become graphite with no barrier, which may be too easy, the precursor alone first goes on depositing at 475 °C in rev-vdW-DF2. Only bare C atoms and chains become graphite, so any other fragments can jam the face, and delay that by over 100 K.", "rev-vdW-DF2": 448.0, "r²SCAN+rVV10": 473.0, "optB88-vdW": 448.0, "RPBE": 448.0}, {"member": "θ-CuAl₂(001)", "note": "As the precursor lands, a ligand already lets go of much of its hold on the metal, so its binding includes that, and its first barriers aren't those of the whole molecule. Whether a search finds such a form is partly chance, and can make similar precursors' binding differ by over 2 eV. The precursor's carbon has no sink in the model's main runs, so any that stays shuts the face, and limits the growth by assumption. A lack of deposition by the precursor alone, or a window's upper end, is therefore no sign that it's stable. In the other limit, if its carbon can also become graphite with no barrier, which may be too easy, the precursor alone first goes on depositing at 325 °C in rev-vdW-DF2. Only bare C atoms and chains become graphite, so any other fragments can jam the face, and delay that by over 100 K. Near or below the simulated amounts of Cu*, DFT's layers rebuild the face or react, so their saturation is unsure, and a real face may go on reacting.", "rev-vdW-DF2": 448.0, "r²SCAN+rVV10": 398.0, "optB88-vdW": 448.0, "RPBE": 523.0}, {"member": "θ-CuAl₂(101)", "note": "As the precursor lands, a ligand already lets go of much of its hold on the metal, so its binding includes that, and its first barriers aren't those of the whole molecule. Whether a search finds such a form is partly chance, and can make similar precursors' binding differ by over 2 eV. The precursor's carbon has no sink in the model's main runs, so any that stays shuts the face, and limits the growth by assumption. A lack of deposition by the precursor alone, or a window's upper end, is therefore no sign that it's stable. In the other limit, if its carbon can also become graphite with no barrier, which may be too easy, the precursor alone first goes on depositing at 350 °C in rev-vdW-DF2. Only bare C atoms and chains become graphite, so any other fragments can jam the face, and delay that by over 100 K. Near or below the simulated amounts of Cu*, DFT's layers rebuild the face or react, so their saturation is unsure, and a real face may go on reacting.", "rev-vdW-DF2": 448.0, "r²SCAN+rVV10": 448.0, "optB88-vdW": 473.0, "RPBE": 448.0}], "agreement": {"margin": 25.0, "all methods but RPBE": {"on_each_member's_sign": {"agree": 3, "disagree": 0}, "on_each_pair's_order": {"agree": 0, "disagree": 0, "too_close_to_tell": 3}}, "all methods": {"on_each_member's_sign": {"agree": 3, "disagree": 0}, "on_each_pair's_order": {"agree": 0, "disagree": 2, "too_close_to_tell": 1}}, "r²SCAN+rVV10 against rev-vdW-DF2": {"on_each_member's_sign": {"agree": 3, "disagree": 0}, "on_each_pair's_order": {"agree": 0, "disagree": 0, "too_close_to_tell": 3}, "mean_difference": -8.33, "mean_absolute_difference_as_percent_of_the_mean_size": 5.6, "mean_absolute_difference_in_changes_between_members_as_percent_of_their_mean_size": null}, "optB88-vdW against rev-vdW-DF2": {"on_each_member's_sign": {"agree": 3, "disagree": 0}, "on_each_pair's_order": {"agree": 0, "disagree": 0, "too_close_to_tell": 3}, "mean_difference": 8.33, "mean_absolute_difference_as_percent_of_the_mean_size": 1.9, "mean_absolute_difference_in_changes_between_members_as_percent_of_their_mean_size": null}, "RPBE against rev-vdW-DF2": {"on_each_member's_sign": {"agree": 3, "disagree": 0}, "on_each_pair's_order": {"agree": 0, "disagree": 0, "too_close_to_tell": 3}, "mean_difference": 25.0, "mean_absolute_difference_as_percent_of_the_mean_size": 5.6, "mean_absolute_difference_in_changes_between_members_as_percent_of_their_mean_size": null}}}, {"quantity": "the lowest temperature at which the precursor by itself goes on depositing if its carbon can also become graphite with no barrier, in K", "methods_and_checks": ["Our own mean-field simulations of thermal ALD on one face of the film, every 25 °C from 50 to 650 °C, with rate constants from plane-wave DFT: rev-vdW-DF2's structures and vibrations, and each functional's single points. Doses are 10 Pa of the precursor for 2 s and 100 Pa of each co-reactant for 10 s. optB88-vdW is close kin to rev-vdW-DF2, and RPBE has no dispersion, which can give a molecule a false barrier to landing. The model has only the film's own surface and buries free carbon only where a quantity says so, so it can miss the decomposition that ends a real window. It assumes that by-products never return, so that an uphill cycle can run, that a dose of Si or B limits itself, and that just one layer of a compound film can react in a cycle, and mixes freely. It also assumes that H and a co-reactant's own species don't crowd the precursor's, though in DFT's layers they do. Many windows rest on that, so a note gives rev-vdW-DF2's value with shared crowding where it differs. Each cycle has its own list of steps, whose choice can change a carbon-bearing precursor's growth hundreds of times, and decide whether there is any. A full layer can jam, since a step's products need their whole size in it, which can give a false lack of growth. Growth can be very sensitive to those sizes: making one residue 7% smaller cut one cycle's a hundredfold, and giving fragments that differ only in H their own sizes, in place of one, moved some onsets by over 200 K, in several functionals alike. Growth counts as the film's where it's near its composition, the precursor doesn't go on depositing with its residues, and no one foreign solid stays favoured, with over one atom a nm² of its foreign elements on the face, through all the doses (in unlimited growth, the precursor's) of the last cycle, or of most of the last ones where they swing. One usually is after some dose, so a real film may be impure. Growth doesn't count as self-limited where a longer dose of the precursor, or of a co-reactant with Al or Zn, was found to raise the deposit steeply, to several layers. All four functionals put every checked deposition from a halide, a carbonyl or RuO4 too far uphill, by about half of its enthalpy's mean size, so a lack of growth, or etching, may be false even where they agree. This model missed our pass mark against published processes (70% of each outcome right, and temperatures within 50 K, better than guessing their median and 75% in order). So did an earlier version, whose cases guided its changes. It ran at its own doses, on flat faces, and is fitted to no case, but wasn't built blind to any. Growth counted, self-limited or not, at any temperature that the paper tried, unless one foreign solid stayed favoured. The figures are rev-vdW-DF2's. Its new cases are too few for a pass. Of 6 processes that grew the metal, it grew it in 3, but all of those are just old cases with one more dose. In 6 that grew an oxide or a nitride, it grew no metal, but nothing else either. For 7 precursors, its temperatures of decomposition were a mean 219 K from the published ones (42% of the absolute temperature; +162 K with its sign), or 120 K (23%; +40 K) if their carbon can become graphite, against 85 K for guessing their median. Many of the published ones are only upper bounds, and one is disputed. On the old cases, which are no test of the changes, it grew the metal in 19 of the 24 that did (RPBE in 4, and rev-vdW-DF2 in 2 if every adsorbate crowds every other), and wrongly in 3 of the 11 that didn't. It was off by 78 K (16%; +58 K) in 18 lowest reported temperatures of growth, against 47 K for guessing, and by 267 K (50%; +255 K) in 8 of decomposition, or 126 K (24%; +37 K) with graphite, against 86 K. Temperatures outside 50 to 650 °C count as those ends, and without graphite 9 of the 15 precursors didn't decompose below 650 °C. Most of the processes that grew the metal burn the ligands of Ru, Rh or Ir, and none confirms the model's growth from a chloride, or of a silicide or an aluminide. The model also missed our pass mark on published processes for Co, Cu, Ni, Pt, W and four nitrides, with no silicide or aluminide among them. They were listed beforehand, but the model was then changed after runs on closely related cycles, and a few weren't calculated. In rev-vdW-DF2 it grew the metal in 13 of 15 that did (7 if every adsorbate crowds every other, and 4 in RPBE), though two of those were only a Cu precursor's own decomposition. The count stayed at 13 until more of nitrogen's steps were added, which made it 14, but that came after these results had been seen, so the gain is no test. It grew the metal in just 2 of 12 more that had been set aside as poorer tests. It grew a conducting nitride in 2 of 10 that did, and only from 450 °C. Of 28 that gave an oxide, another nitride or nothing, it wrongly grew the conductor in 11 (4 with that crowding), and nothing in 14. With O₂ or O₃ as the only co-reactant, all 12 processes of Co, Cu, Ni and W really gave oxides, but it gave the metal in 7. It was off by a mean 122 K (23% of the absolute temperature; +89 K with its sign) in 11 lowest reported temperatures of growth, most of all on the nitrides, against 79 K for guessing their median. In 11 temperatures of decomposition, many only bounds and none on Cu or Ni, it was off by 264 K (51%; +264 K), or 135 K (26%; +84 K) with graphite, against 66 K. Those figures count as 650 °C the 2 that didn't grow below that, and the 7 that didn't decompose (1 with graphite)."], "members": [{"member": "η₂-CuAl(001)", "note": "With shared crowding, 773 K. As the precursor lands, a ligand already lets go of much of its hold on the metal, so its binding includes that, and its first barriers aren't those of the whole molecule. Whether a search finds such a form is partly chance, and can make similar precursors' binding differ by over 2 eV. The precursor's carbon has no sink in the model's main runs, so any that stays shuts the face, and limits the growth by assumption. A lack of deposition by the precursor alone, or a window's upper end, is therefore no sign that it's stable. In the other limit, if its carbon can also become graphite with no barrier, which may be too easy, the precursor alone first goes on depositing at 475 °C in rev-vdW-DF2. Only bare C atoms and chains become graphite, so any other fragments can jam the face, and delay that by over 100 K.", "rev-vdW-DF2": 748.0, "r²SCAN+rVV10": 773.0, "optB88-vdW": 748.0, "RPBE": 798.0}, {"member": "θ-CuAl₂(001)", "note": "With shared crowding, 573 K. As the precursor lands, a ligand already lets go of much of its hold on the metal, so its binding includes that, and its first barriers aren't those of the whole molecule. Whether a search finds such a form is partly chance, and can make similar precursors' binding differ by over 2 eV. The precursor's carbon has no sink in the model's main runs, so any that stays shuts the face, and limits the growth by assumption. A lack of deposition by the precursor alone, or a window's upper end, is therefore no sign that it's stable. In the other limit, if its carbon can also become graphite with no barrier, which may be too easy, the precursor alone first goes on depositing at 325 °C in rev-vdW-DF2. Only bare C atoms and chains become graphite, so any other fragments can jam the face, and delay that by over 100 K. Near or below the simulated amounts of Cu*, DFT's layers rebuild the face or react, so their saturation is unsure, and a real face may go on reacting.", "rev-vdW-DF2": 598.0, "r²SCAN+rVV10": 623.0, "optB88-vdW": 598.0, "RPBE": 673.0}, {"member": "θ-CuAl₂(101)", "note": "With shared crowding, 648 K. As the precursor lands, a ligand already lets go of much of its hold on the metal, so its binding includes that, and its first barriers aren't those of the whole molecule. Whether a search finds such a form is partly chance, and can make similar precursors' binding differ by over 2 eV. The precursor's carbon has no sink in the model's main runs, so any that stays shuts the face, and limits the growth by assumption. A lack of deposition by the precursor alone, or a window's upper end, is therefore no sign that it's stable. In the other limit, if its carbon can also become graphite with no barrier, which may be too easy, the precursor alone first goes on depositing at 350 °C in rev-vdW-DF2. Only bare C atoms and chains become graphite, so any other fragments can jam the face, and delay that by over 100 K. Near or below the simulated amounts of Cu*, DFT's layers rebuild the face or react, so their saturation is unsure, and a real face may go on reacting.", "rev-vdW-DF2": 623.0, "r²SCAN+rVV10": 673.0, "optB88-vdW": 598.0, "RPBE": 648.0}], "agreement": {"margin": 25.0, "all methods but RPBE": {"on_each_member's_sign": {"agree": 3, "disagree": 0}, "on_each_pair's_order": {"agree": 2, "disagree": 0, "too_close_to_tell": 1}}, "all methods": {"on_each_member's_sign": {"agree": 3, "disagree": 0}, "on_each_pair's_order": {"agree": 2, "disagree": 0, "too_close_to_tell": 1}}, "r²SCAN+rVV10 against rev-vdW-DF2": {"on_each_member's_sign": {"agree": 3, "disagree": 0}, "on_each_pair's_order": {"agree": 2, "disagree": 0, "too_close_to_tell": 1}, "mean_difference": 33.3, "mean_absolute_difference_as_percent_of_the_mean_size": 5.1, "mean_absolute_difference_in_changes_between_members_as_percent_of_their_mean_size": 16.7}, "optB88-vdW against rev-vdW-DF2": {"on_each_member's_sign": {"agree": 3, "disagree": 0}, "on_each_pair's_order": {"agree": 2, "disagree": 0, "too_close_to_tell": 1}, "mean_difference": -8.33, "mean_absolute_difference_as_percent_of_the_mean_size": 1.3, "mean_absolute_difference_in_changes_between_members_as_percent_of_their_mean_size": 16.7}, "RPBE against rev-vdW-DF2": {"on_each_member's_sign": {"agree": 3, "disagree": 0}, "on_each_pair's_order": {"agree": 2, "disagree": 0, "too_close_to_tell": 1}, "mean_difference": 50.0, "mean_absolute_difference_as_percent_of_the_mean_size": 7.6, "mean_absolute_difference_in_changes_between_members_as_percent_of_their_mean_size": 33.3}}}, {"quantity": "the width of the film's window of self-limited growth up to 400 °C, in K (25 for each temperature in it)", "methods_and_checks": ["Our own mean-field simulations of thermal ALD on one face of the film, every 25 °C from 50 to 650 °C, with rate constants from plane-wave DFT: rev-vdW-DF2's structures and vibrations, and each functional's single points. Doses are 10 Pa of the precursor for 2 s and 100 Pa of each co-reactant for 10 s. optB88-vdW is close kin to rev-vdW-DF2, and RPBE has no dispersion, which can give a molecule a false barrier to landing. The model has only the film's own surface and buries free carbon only where a quantity says so, so it can miss the decomposition that ends a real window. It assumes that by-products never return, so that an uphill cycle can run, that a dose of Si or B limits itself, and that just one layer of a compound film can react in a cycle, and mixes freely. It also assumes that H and a co-reactant's own species don't crowd the precursor's, though in DFT's layers they do. Many windows rest on that, so a note gives rev-vdW-DF2's value with shared crowding where it differs. Each cycle has its own list of steps, whose choice can change a carbon-bearing precursor's growth hundreds of times, and decide whether there is any. A full layer can jam, since a step's products need their whole size in it, which can give a false lack of growth. Growth can be very sensitive to those sizes: making one residue 7% smaller cut one cycle's a hundredfold, and giving fragments that differ only in H their own sizes, in place of one, moved some onsets by over 200 K, in several functionals alike. Growth counts as the film's where it's near its composition, the precursor doesn't go on depositing with its residues, and no one foreign solid stays favoured, with over one atom a nm² of its foreign elements on the face, through all the doses (in unlimited growth, the precursor's) of the last cycle, or of most of the last ones where they swing. One usually is after some dose, so a real film may be impure. Growth doesn't count as self-limited where a longer dose of the precursor, or of a co-reactant with Al or Zn, was found to raise the deposit steeply, to several layers. All four functionals put every checked deposition from a halide, a carbonyl or RuO4 too far uphill, by about half of its enthalpy's mean size, so a lack of growth, or etching, may be false even where they agree. This model missed our pass mark against published processes (70% of each outcome right, and temperatures within 50 K, better than guessing their median and 75% in order). So did an earlier version, whose cases guided its changes. It ran at its own doses, on flat faces, and is fitted to no case, but wasn't built blind to any. Growth counted, self-limited or not, at any temperature that the paper tried, unless one foreign solid stayed favoured. The figures are rev-vdW-DF2's. Its new cases are too few for a pass. Of 6 processes that grew the metal, it grew it in 3, but all of those are just old cases with one more dose. In 6 that grew an oxide or a nitride, it grew no metal, but nothing else either. For 7 precursors, its temperatures of decomposition were a mean 219 K from the published ones (42% of the absolute temperature; +162 K with its sign), or 120 K (23%; +40 K) if their carbon can become graphite, against 85 K for guessing their median. Many of the published ones are only upper bounds, and one is disputed. On the old cases, which are no test of the changes, it grew the metal in 19 of the 24 that did (RPBE in 4, and rev-vdW-DF2 in 2 if every adsorbate crowds every other), and wrongly in 3 of the 11 that didn't. It was off by 78 K (16%; +58 K) in 18 lowest reported temperatures of growth, against 47 K for guessing, and by 267 K (50%; +255 K) in 8 of decomposition, or 126 K (24%; +37 K) with graphite, against 86 K. Temperatures outside 50 to 650 °C count as those ends, and without graphite 9 of the 15 precursors didn't decompose below 650 °C. Most of the processes that grew the metal burn the ligands of Ru, Rh or Ir, and none confirms the model's growth from a chloride, or of a silicide or an aluminide. The model also missed our pass mark on published processes for Co, Cu, Ni, Pt, W and four nitrides, with no silicide or aluminide among them. They were listed beforehand, but the model was then changed after runs on closely related cycles, and a few weren't calculated. In rev-vdW-DF2 it grew the metal in 13 of 15 that did (7 if every adsorbate crowds every other, and 4 in RPBE), though two of those were only a Cu precursor's own decomposition. The count stayed at 13 until more of nitrogen's steps were added, which made it 14, but that came after these results had been seen, so the gain is no test. It grew the metal in just 2 of 12 more that had been set aside as poorer tests. It grew a conducting nitride in 2 of 10 that did, and only from 450 °C. Of 28 that gave an oxide, another nitride or nothing, it wrongly grew the conductor in 11 (4 with that crowding), and nothing in 14. With O₂ or O₃ as the only co-reactant, all 12 processes of Co, Cu, Ni and W really gave oxides, but it gave the metal in 7. It was off by a mean 122 K (23% of the absolute temperature; +89 K with its sign) in 11 lowest reported temperatures of growth, most of all on the nitrides, against 79 K for guessing their median. In 11 temperatures of decomposition, many only bounds and none on Cu or Ni, it was off by 264 K (51%; +264 K), or 135 K (26%; +84 K) with graphite, against 66 K. Those figures count as 650 °C the 2 that didn't grow below that, and the 7 that didn't decompose (1 with graphite)."], "members": [{"member": "η₂-CuAl(001)", "note": "As the precursor lands, a ligand already lets go of much of its hold on the metal, so its binding includes that, and its first barriers aren't those of the whole molecule. Whether a search finds such a form is partly chance, and can make similar precursors' binding differ by over 2 eV. The precursor's carbon has no sink in the model's main runs, so any that stays shuts the face, and limits the growth by assumption. A lack of deposition by the precursor alone, or a window's upper end, is therefore no sign that it's stable. In the other limit, if its carbon can also become graphite with no barrier, which may be too easy, the precursor alone first goes on depositing at 475 °C in rev-vdW-DF2. Only bare C atoms and chains become graphite, so any other fragments can jam the face, and delay that by over 100 K. Near or below the simulated amounts of Cl*, DFT's layers rebuild the face or react, so their saturation is unsure, and a real face may go on reacting.", "rev-vdW-DF2": 0.0, "r²SCAN+rVV10": 0.0, "optB88-vdW": 0.0, "RPBE": 0.0}, {"member": "θ-CuAl₂(001)", "note": "As the precursor lands, a ligand already lets go of much of its hold on the metal, so its binding includes that, and its first barriers aren't those of the whole molecule. Whether a search finds such a form is partly chance, and can make similar precursors' binding differ by over 2 eV. The precursor's carbon has no sink in the model's main runs, so any that stays shuts the face, and limits the growth by assumption. A lack of deposition by the precursor alone, or a window's upper end, is therefore no sign that it's stable. In the other limit, if its carbon can also become graphite with no barrier, which may be too easy, the precursor alone first goes on depositing at 325 °C in rev-vdW-DF2. Only bare C atoms and chains become graphite, so any other fragments can jam the face, and delay that by over 100 K. No calculated solid limits how fast AlHCl2 can leave, so that volatility is assumed. Near or below the simulated amounts of Cu* and Cl*, DFT's layers rebuild the face or react, so their saturation is unsure, and a real face may go on reacting.", "rev-vdW-DF2": 0.0, "r²SCAN+rVV10": 0.0, "optB88-vdW": 0.0, "RPBE": 0.0}, {"member": "θ-CuAl₂(101)", "note": "As the precursor lands, a ligand already lets go of much of its hold on the metal, so its binding includes that, and its first barriers aren't those of the whole molecule. Whether a search finds such a form is partly chance, and can make similar precursors' binding differ by over 2 eV. The precursor's carbon has no sink in the model's main runs, so any that stays shuts the face, and limits the growth by assumption. A lack of deposition by the precursor alone, or a window's upper end, is therefore no sign that it's stable. In the other limit, if its carbon can also become graphite with no barrier, which may be too easy, the precursor alone first goes on depositing at 350 °C in rev-vdW-DF2. Only bare C atoms and chains become graphite, so any other fragments can jam the face, and delay that by over 100 K. At 125 and 250 °C in RPBE the cycles don't settle, but swing, and their mean is given. Such swings need the model's uniform layer, and may not be real. Near or below the simulated amounts of Cu* and Cl*, DFT's layers rebuild the face or react, so their saturation is unsure, and a real face may go on reacting.", "rev-vdW-DF2": 0.0, "r²SCAN+rVV10": 0.0, "optB88-vdW": 0.0, "RPBE": 0.0}], "agreement": {"margin": 25.0, "all methods but RPBE": {"on_each_member's_sign": {"agree": 0, "disagree": 0, "too_close_to_tell": 3}, "on_each_pair's_order": {"agree": 0, "disagree": 0, "too_close_to_tell": 3}}, "all methods": {"on_each_member's_sign": {"agree": 0, "disagree": 0, "too_close_to_tell": 3}, "on_each_pair's_order": {"agree": 0, "disagree": 0, "too_close_to_tell": 3}}, "r²SCAN+rVV10 against rev-vdW-DF2": {"on_each_member's_sign": {"agree": 0, "disagree": 0, "too_close_to_tell": 3}, "on_each_pair's_order": {"agree": 0, "disagree": 0, "too_close_to_tell": 3}, "mean_difference": 0.0, "mean_absolute_difference_as_percent_of_the_mean_size": null, "mean_absolute_difference_in_changes_between_members_as_percent_of_their_mean_size": null}, "optB88-vdW against rev-vdW-DF2": {"on_each_member's_sign": {"agree": 0, "disagree": 0, "too_close_to_tell": 3}, "on_each_pair's_order": {"agree": 0, "disagree": 0, "too_close_to_tell": 3}, "mean_difference": 0.0, "mean_absolute_difference_as_percent_of_the_mean_size": null, "mean_absolute_difference_in_changes_between_members_as_percent_of_their_mean_size": null}, "RPBE against rev-vdW-DF2": {"on_each_member's_sign": {"agree": 0, "disagree": 0, "too_close_to_tell": 3}, "on_each_pair's_order": {"agree": 0, "disagree": 0, "too_close_to_tell": 3}, "mean_difference": 0.0, "mean_absolute_difference_as_percent_of_the_mean_size": null, "mean_absolute_difference_in_changes_between_members_as_percent_of_their_mean_size": null}}}]}